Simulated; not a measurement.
{"title": "Electromigration through the bulk of CuAl: activation energies and diffusion coefficients", "crystal": {"formula": "CuAl", "structure": "space group C2/m", "space group": "C2/m (12)", "r²SCAN conventional cell's edges in Å, and its angles": [11.975, 4.066, 6.854, 90.0, 124.883, 90.0]}, "method": "Plane-wave PAW DFT in our DFT code, in a periodic cell of 100 sites, at the perfect crystal's lattice at 0 K, with no spin–orbit coupling or zero-point energy. The learned potential PET-MAD proposed the starting structures, and gives none of the values. Structures and vibrations are r²SCAN's, without spin, with 0.25 eV of Gaussian smearing and k-points about 0.26 Å⁻¹ apart. Energies are single points on an interpolated mesh that is three times as fine, extrapolated from 0.15 eV of smearing to none, each with a search for lower electronic and magnetic states at 0.34 Å⁻¹. PBEsol and RPBE take those structures, scaled to their own volumes of the crystal. The smooth cutoff's middle is 450 eV in r²SCAN and 360 eV in the others. Each energy is corrected to zero pressure, by r²SCAN's stress and bulk modulus. Saddles are from climbing-image elastic bands, and each carrier counts only the lowest routes that were found.", "lab_check": "This method missed its lab check. The main method differed from the measured values of 12 energies of vacancies' formation and migration by 12% on average; 5 elements' activation energies of self-diffusion by 3% on average; 5 elements' diffusion coefficients at high temperatures by a factor of 6.9 on average (all too low); 7 tracers' activation energies in compounds by 27% on average (5 too high); and 4 tracers' diffusion coefficients in compounds by a factor of 110 on average (all too low). Those are in Al, Co, Cu, Mo, MoSi2, Ni2Si, Ni3Al, NiAl, TiAl and W, and we found no firm value for Ru, Rh or Ir. Only the compounds' tracers were outside our limits. Compounds were taken as exactly stoichiometric, though a slight excess of one element can move their energies by more than these misses.", "our_tests": "In r²SCAN, in five or six crystals of high symmetry, cells of over twice the size moved 24 single defects' formation energies by 2% on average (0.13 eV at most), and 10 vacancies' barriers by 2% (0.08 eV). One of those cells' 9 searches for an interstitial missed its lowest form, by 0.2 eV. Denser k-points moved such energies by under 1% on average, and prefactors by up to threefold. A second search, on another potential, repeated 20 of 20 defects' barriers, and VASP's single points differed on 13 by under 1% on average (0.04 eV at most). A search can still miss a lower form or route. ", "about": "A current moves atoms by biasing their diffusion, and this gives that diffusion through the bulk, from the listed carriers alone. Their walks' count of parallel paths can be threefold off. A narrow line's surfaces and boundaries are usually faster. An activation energy is the slope of an Arrhenius plot at 300 °C, and includes the carrier's formation. An element's D is its drift speed under a unit force on its atoms, times kT. It counts only net transport. Cycles that swap like atoms add nothing to it, so a tracer can diffuse many times faster, with a lower activation energy. The faster element's drift first changes the composition, while a void needs whole formula units to leave, whose D is that with the composition kept. The divacancy has one vacancy of each element, and an antisite's vacancy is on the sites that the antisite has joined. Defects are dilute and in equilibrium, which a real film may be far from at 400 °C or less. All methods take their entropies from r²SCAN's classical harmonic vibrations, with any under 1.0 THz raised to that, and with an even thermal expansion to first order. Electrons' and spins' entropies are left out. A compound's formation energies are effective ones: the slope of the Arrhenius plot of a defect's number at 300 °C, at a fixed composition, which is about zero for the defect that holds an excess. An excess of either element is held in solution, though a real crystal may shed it as another phase. The temperatures stand for a working chip, an accelerated test and the hottest step in making its wiring, at zero pressure. The current's force isn't calculated here. Since a and c aren't at right angles, a route along either counts for both, by its component, and some other direction in their plane may have a higher barrier.", "carriers that rest as other defects, in r²SCAN": {"Al vacancy": "Cu vacancy and Cu on Al's site", "Cu antisite with a vacancy": "Cu vacancy and 2 × Cu on Al's site", "Al interstitial": "Al on Cu's site and Cu interstitial"}, "by composition": {"stoichiometric": {"along a": {"each carrier's activation energy at its limiting saddle, eV": {"Al vacancy": {"r²SCAN": 1.98, "PBEsol": 1.92, "RPBE": 1.64}, "Cu vacancy": {"r²SCAN": 1.88, "PBEsol": 1.71, "RPBE": 1.48}, "Al antisite with a vacancy": {"r²SCAN": 2.32, "PBEsol": 2.23, "RPBE": 1.89}, "Cu antisite with a vacancy": {"r²SCAN": 2.93, "PBEsol": 2.92, "RPBE": 2.45}, "Al interstitial": {"r²SCAN": 2.17, "PBEsol": 2.06, "RPBE": 1.83}, "Cu interstitial": {"r²SCAN": 2.1, "PBEsol": 2.1, "RPBE": 1.8}}, "Al": {"set mainly, in r²SCAN at 300 °C, by the": "Al vacancy", "activation energy, eV": {"r²SCAN": 1.98, "PBEsol": 1.93, "RPBE": 1.62, "spread": "0.36 eV, or 20% of their mean size"}, "r²SCAN prefactor, cm²/s": 0.2, "r²SCAN activation volume, in atoms' volumes": 0.97, "log10 of D, in cm²/s": {"100 °C": {"r²SCAN": -27.5, "PBEsol": -26.6, "RPBE": -22.8, "spread": 4.7}, "300 °C": {"r²SCAN": -18.1, "PBEsol": -17.6, "RPBE": -15.1, "spread": 3.0}, "400 °C": {"r²SCAN": -15.5, "PBEsol": -15.0, "RPBE": -13.0, "spread": 2.5}}}, "Cu": {"set mainly, in r²SCAN at 300 °C, by the": "Cu vacancy", "activation energy, eV": {"r²SCAN": 1.85, "PBEsol": 1.67, "RPBE": 1.43, "spread": "0.42 eV, or 25% of their mean size"}, "r²SCAN prefactor, cm²/s": 0.1, "r²SCAN activation volume, in atoms' volumes": 0.6, "log10 of D, in cm²/s": {"100 °C": {"r²SCAN": -26.0, "PBEsol": -23.8, "RPBE": -20.7, "spread": 5.3}, "300 °C": {"r²SCAN": -17.2, "PBEsol": -15.8, "RPBE": -13.8, "spread": 3.4}, "400 °C": {"r²SCAN": -14.8, "PBEsol": -13.7, "RPBE": -11.9, "spread": 2.9}}}, "whole formula units": {"set mainly, in r²SCAN at 300 °C, by the": "Al vacancy", "activation energy, eV": {"r²SCAN": 1.97, "PBEsol": 1.92, "RPBE": 1.61, "spread": "0.35 eV, or 19% of their mean size"}, "r²SCAN prefactor, cm²/s": 0.3, "r²SCAN activation volume, in atoms' volumes": 0.93, "log10 of D, in cm²/s": {"100 °C": {"r²SCAN": -27.2, "PBEsol": -26.3, "RPBE": -22.5, "spread": 4.7}, "300 °C": {"r²SCAN": -17.9, "PBEsol": -17.3, "RPBE": -14.8, "spread": 3.1}, "400 °C": {"r²SCAN": -15.3, "PBEsol": -14.7, "RPBE": -12.7, "spread": 2.6}}}}, "along b": {"each carrier's activation energy at its limiting saddle, eV": {"Al vacancy": {"r²SCAN": 1.76, "PBEsol": 1.71, "RPBE": 1.47}, "Cu vacancy": {"r²SCAN": 1.88, "PBEsol": 1.71, "RPBE": 1.48}, "Al antisite with a vacancy": {"r²SCAN": 2.3, "PBEsol": 2.14, "RPBE": 1.85}, "Cu antisite with a vacancy": {"r²SCAN": 2.6, "PBEsol": 2.54, "RPBE": 2.16}, "Al interstitial": {"r²SCAN": 1.83, "PBEsol": 1.79, "RPBE": 1.54}, "Cu interstitial": {"r²SCAN": 1.88, "PBEsol": 1.88, "RPBE": 1.6}}, "Al": {"set mainly, in r²SCAN at 300 °C, by the": "Al interstitial", "shares in that control, as d ln D / d ln(the carrier's rate)": {"Al vacancy": 0.39, "Al interstitial": 0.61}, "activation energy, eV": {"r²SCAN": 1.8, "PBEsol": 1.76, "RPBE": 1.51, "spread": "0.29 eV, or 17% of their mean size"}, "r²SCAN prefactor, cm²/s": 0.1, "r²SCAN activation volume, in atoms' volumes": 0.23, "log10 of D, in cm²/s": {"100 °C": {"r²SCAN": -25.3, "PBEsol": -24.7, "RPBE": -21.4, "spread": 3.9}, "300 °C": {"r²SCAN": -16.8, "PBEsol": -16.5, "RPBE": -14.3, "spread": 2.5}, "400 °C": {"r²SCAN": -14.5, "PBEsol": -14.2, "RPBE": -12.3, "spread": 2.2}}}, "Cu": {"set mainly, in r²SCAN at 300 °C, by the": "Cu vacancy", "shares in that control, as d ln D / d ln(the carrier's rate)": {"Cu vacancy": 0.54, "Cu interstitial": 0.46}, "activation energy, eV": {"r²SCAN": 1.9, "PBEsol": 1.72, "RPBE": 1.5, "spread": "0.40 eV, or 23% of their mean size"}, "r²SCAN prefactor, cm²/s": 0.1, "r²SCAN activation volume, in atoms' volumes": 0.37, "log10 of D, in cm²/s": {"100 °C": {"r²SCAN": -26.6, "PBEsol": -24.7, "RPBE": -21.6, "spread": 5.0}, "300 °C": {"r²SCAN": -17.7, "PBEsol": -16.6, "RPBE": -14.5, "spread": 3.2}, "400 °C": {"r²SCAN": -15.2, "PBEsol": -14.4, "RPBE": -12.5, "spread": 2.7}}}, "whole formula units": {"set mainly, in r²SCAN at 300 °C, by the": "Cu vacancy", "shares in that control, as d ln D / d ln(the carrier's rate)": {"Cu vacancy": 0.47, "Cu interstitial": 0.4}, "activation energy, eV": {"r²SCAN": 1.89, "PBEsol": 1.74, "RPBE": 1.5, "spread": "0.38 eV, or 22% of their mean size"}, "r²SCAN prefactor, cm²/s": 0.1, "r²SCAN activation volume, in atoms' volumes": 0.36, "log10 of D, in cm²/s": {"100 °C": {"r²SCAN": -26.3, "PBEsol": -24.7, "RPBE": -21.5, "spread": 4.8}, "300 °C": {"r²SCAN": -17.4, "PBEsol": -16.6, "RPBE": -14.4, "spread": 3.0}, "400 °C": {"r²SCAN": -15.0, "PBEsol": -14.3, "RPBE": -12.4, "spread": 2.6}}}}, "along c": {"each carrier's activation energy at its limiting saddle, eV": {"Al vacancy": {"r²SCAN": 1.98, "PBEsol": 1.92, "RPBE": 1.64}, "Cu vacancy": {"r²SCAN": 1.88, "PBEsol": 1.71, "RPBE": 1.48}, "Al antisite with a vacancy": {"r²SCAN": 2.32, "PBEsol": 2.23, "RPBE": 1.89}, "Cu antisite with a vacancy": {"r²SCAN": 2.93, "PBEsol": 2.92, "RPBE": 2.45}, "Al interstitial": {"r²SCAN": 2.17, "PBEsol": 2.06, "RPBE": 1.83}, "Cu interstitial": {"r²SCAN": 2.1, "PBEsol": 2.1, "RPBE": 1.8}}, "Al": {"set mainly, in r²SCAN at 300 °C, by the": "Al vacancy", "shares in that control, as d ln D / d ln(the carrier's rate)": {"Al vacancy": 0.62, "Al interstitial": 0.38}, "activation energy, eV": {"r²SCAN": 2.05, "PBEsol": 2.0, "RPBE": 1.69, "spread": "0.36 eV, or 19% of their mean size"}, "r²SCAN prefactor, cm²/s": 0.4, "r²SCAN activation volume, in atoms' volumes": 0.51, "log10 of D, in cm²/s": {"100 °C": {"r²SCAN": -27.9, "PBEsol": -27.0, "RPBE": -23.2, "spread": 4.7}, "300 °C": {"r²SCAN": -18.4, "PBEsol": -17.7, "RPBE": -15.4, "spread": 3.0}, "400 °C": {"r²SCAN": -15.7, "PBEsol": -15.1, "RPBE": -13.2, "spread": 2.5}}}, "Cu": {"set mainly, in r²SCAN at 300 °C, by the": "Cu vacancy", "activation energy, eV": {"r²SCAN": 1.85, "PBEsol": 1.67, "RPBE": 1.43, "spread": "0.42 eV, or 25% of their mean size"}, "r²SCAN prefactor, cm²/s": 0.04, "r²SCAN activation volume, in atoms' volumes": 0.6, "log10 of D, in cm²/s": {"100 °C": {"r²SCAN": -26.5, "PBEsol": -24.3, "RPBE": -21.2, "spread": 5.3}, "300 °C": {"r²SCAN": -17.7, "PBEsol": -16.3, "RPBE": -14.3, "spread": 3.4}, "400 °C": {"r²SCAN": -15.3, "PBEsol": -14.1, "RPBE": -12.4, "spread": 2.9}}}, "whole formula units": {"set mainly, in r²SCAN at 300 °C, by the": "Al vacancy", "shares in that control, as d ln D / d ln(the carrier's rate)": {"Al vacancy": 0.52, "Cu vacancy": 0.16, "Al interstitial": 0.32}, "activation energy, eV": {"r²SCAN": 2.02, "PBEsol": 1.98, "RPBE": 1.67, "spread": "0.34 eV, or 18% of their mean size"}, "r²SCAN prefactor, cm²/s": 0.3, "r²SCAN activation volume, in atoms' volumes": 0.52, "log10 of D, in cm²/s": {"100 °C": {"r²SCAN": -27.6, "PBEsol": -26.7, "RPBE": -22.9, "spread": 4.7}, "300 °C": {"r²SCAN": -18.2, "PBEsol": -17.4, "RPBE": -15.1, "spread": 3.1}, "400 °C": {"r²SCAN": -15.6, "PBEsol": -14.8, "RPBE": -12.9, "spread": 2.7}}}}}, "0.2 at.% more Al": {"along a": {"each carrier's activation energy at its limiting saddle, eV": {"Al vacancy": {"r²SCAN": 2.24, "PBEsol": 2.21, "RPBE": 1.89}, "Cu vacancy": {"r²SCAN": 1.61, "PBEsol": 1.42, "RPBE": 1.23}, "Al antisite with a vacancy": {"r²SCAN": 1.54, "PBEsol": 1.36, "RPBE": 1.14}, "Cu antisite with a vacancy": {"r²SCAN": 3.71, "PBEsol": 3.79, "RPBE": 3.2}, "Al interstitial": {"r²SCAN": 1.91, "PBEsol": 1.77, "RPBE": 1.58}, "Cu interstitial": {"r²SCAN": 2.36, "PBEsol": 2.39, "RPBE": 2.05}}, "Al": {"set mainly, in r²SCAN at 300 °C, by the": "Al interstitial", "activation energy, eV": {"r²SCAN": 1.9, "PBEsol": 1.65, "RPBE": 1.57, "spread": "0.33 eV, or 19% of their mean size"}, "r²SCAN prefactor, cm²/s": 0.03, "r²SCAN activation volume, in atoms' volumes": -0.01, "log10 of D, in cm²/s": {"100 °C": {"r²SCAN": -26.3, "PBEsol": -24.1, "RPBE": -21.3, "spread": 5.0}, "300 °C": {"r²SCAN": -18.2, "PBEsol": -17.2, "RPBE": -15.3, "spread": 2.9}, "400 °C": {"r²SCAN": -15.7, "PBEsol": -15.0, "RPBE": -13.1, "spread": 2.6}}}, "Cu": {"set mainly, in r²SCAN at 300 °C, by the": "Cu vacancy", "activation energy, eV": {"r²SCAN": 1.59, "PBEsol": 1.38, "RPBE": 1.18, "spread": "0.41 eV, or 29% of their mean size"}, "r²SCAN prefactor, cm²/s": 0.004, "r²SCAN activation volume, in atoms' volumes": 0.6, "log10 of D, in cm²/s": {"100 °C": {"r²SCAN": -23.9, "PBEsol": -21.5, "RPBE": -18.9, "spread": 5.0}, "300 °C": {"r²SCAN": -16.3, "PBEsol": -14.9, "RPBE": -13.2, "spread": 3.1}, "400 °C": {"r²SCAN": -14.3, "PBEsol": -13.1, "RPBE": -11.6, "spread": 2.7}}}, "whole formula units": {"set mainly, in r²SCAN at 300 °C, by the": "Al interstitial", "activation energy, eV": {"r²SCAN": 1.89, "PBEsol": 1.65, "RPBE": 1.57, "spread": "0.33 eV, or 19% of their mean size"}, "r²SCAN prefactor, cm²/s": 0.05, "r²SCAN activation volume, in atoms' volumes": -0.01, "log10 of D, in cm²/s": {"100 °C": {"r²SCAN": -26.0, "PBEsol": -23.8, "RPBE": -21.0, "spread": 5.0}, "300 °C": {"r²SCAN": -17.9, "PBEsol": -16.9, "RPBE": -15.0, "spread": 2.9}, "400 °C": {"r²SCAN": -15.4, "PBEsol": -14.7, "RPBE": -12.9, "spread": 2.5}}}}, "along b": {"each carrier's activation energy at its limiting saddle, eV": {"Al vacancy": {"r²SCAN": 2.02, "PBEsol": 2.0, "RPBE": 1.72}, "Cu vacancy": {"r²SCAN": 1.61, "PBEsol": 1.42, "RPBE": 1.23}, "Al antisite with a vacancy": {"r²SCAN": 1.52, "PBEsol": 1.26, "RPBE": 1.1}, "Cu antisite with a vacancy": {"r²SCAN": 3.38, "PBEsol": 3.41, "RPBE": 2.91}, "Al interstitial": {"r²SCAN": 1.57, "PBEsol": 1.5, "RPBE": 1.29}, "Cu interstitial": {"r²SCAN": 2.14, "PBEsol": 2.17, "RPBE": 1.85}}, "Al": {"set mainly, in r²SCAN at 300 °C, by the": "Al interstitial", "activation energy, eV": {"r²SCAN": 1.57, "PBEsol": 1.5, "RPBE": 1.3, "spread": "0.27 eV, or 18% of their mean size"}, "r²SCAN prefactor, cm²/s": 0.005, "r²SCAN activation volume, in atoms' volumes": -0.2, "log10 of D, in cm²/s": {"100 °C": {"r²SCAN": -23.6, "PBEsol": -22.9, "RPBE": -20.0, "spread": 3.6}, "300 °C": {"r²SCAN": -16.1, "PBEsol": -15.8, "RPBE": -13.9, "spread": 2.2}, "400 °C": {"r²SCAN": -14.1, "PBEsol": -13.8, "RPBE": -12.1, "spread": 2.0}}}, "Cu": {"set mainly, in r²SCAN at 300 °C, by the": "Cu vacancy", "activation energy, eV": {"r²SCAN": 1.63, "PBEsol": 1.42, "RPBE": 1.24, "spread": "0.39 eV, or 27% of their mean size"}, "r²SCAN prefactor, cm²/s": 0.002, "r²SCAN activation volume, in atoms' volumes": 0.61, "log10 of D, in cm²/s": {"100 °C": {"r²SCAN": -24.7, "PBEsol": -22.4, "RPBE": -19.8, "spread": 4.9}, "300 °C": {"r²SCAN": -17.0, "PBEsol": -15.7, "RPBE": -13.9, "spread": 3.1}, "400 °C": {"r²SCAN": -14.9, "PBEsol": -13.8, "RPBE": -12.3, "spread": 2.6}}}, "whole formula units": {"set mainly, in r²SCAN at 300 °C, by the": "Cu vacancy", "activation energy, eV": {"r²SCAN": 1.62, "PBEsol": 1.47, "RPBE": 1.27, "spread": "0.35 eV, or 24% of their mean size"}, "r²SCAN prefactor, cm²/s": 0.003, "r²SCAN activation volume, in atoms' volumes": 0.51, "log10 of D, in cm²/s": {"100 °C": {"r²SCAN": -24.4, "PBEsol": -22.8, "RPBE": -19.9, "spread": 4.5}, "300 °C": {"r²SCAN": -16.8, "PBEsol": -15.7, "RPBE": -13.9, "spread": 2.9}, "400 °C": {"r²SCAN": -14.7, "PBEsol": -13.8, "RPBE": -12.2, "spread": 2.5}}}}, "along c": {"each carrier's activation energy at its limiting saddle, eV": {"Al vacancy": {"r²SCAN": 2.24, "PBEsol": 2.21, "RPBE": 1.89}, "Cu vacancy": {"r²SCAN": 1.61, "PBEsol": 1.42, "RPBE": 1.23}, "Al antisite with a vacancy": {"r²SCAN": 1.54, "PBEsol": 1.36, "RPBE": 1.14}, "Cu antisite with a vacancy": {"r²SCAN": 3.71, "PBEsol": 3.79, "RPBE": 3.2}, "Al interstitial": {"r²SCAN": 1.91, "PBEsol": 1.77, "RPBE": 1.58}, "Cu interstitial": {"r²SCAN": 2.36, "PBEsol": 2.39, "RPBE": 2.05}}, "Al": {"set mainly, in r²SCAN at 300 °C, by the": "Al interstitial", "activation energy, eV": {"r²SCAN": 1.91, "PBEsol": 1.75, "RPBE": 1.57, "spread": "0.33 eV, or 19% of their mean size"}, "r²SCAN prefactor, cm²/s": 0.07, "r²SCAN activation volume, in atoms' volumes": -0.33, "log10 of D, in cm²/s": {"100 °C": {"r²SCAN": -26.6, "PBEsol": -24.5, "RPBE": -21.7, "spread": 4.9}, "300 °C": {"r²SCAN": -17.9, "PBEsol": -16.9, "RPBE": -15.2, "spread": 2.7}, "400 °C": {"r²SCAN": -15.4, "PBEsol": -14.6, "RPBE": -13.1, "spread": 2.3}}}, "Cu": {"set mainly, in r²SCAN at 300 °C, by the": "Cu vacancy", "activation energy, eV": {"r²SCAN": 1.59, "PBEsol": 1.38, "RPBE": 1.18, "spread": "0.41 eV, or 29% of their mean size"}, "r²SCAN prefactor, cm²/s": 0.001, "r²SCAN activation volume, in atoms' volumes": 0.6, "log10 of D, in cm²/s": {"100 °C": {"r²SCAN": -24.4, "PBEsol": -22.0, "RPBE": -19.4, "spread": 5.0}, "300 °C": {"r²SCAN": -16.8, "PBEsol": -15.3, "RPBE": -13.7, "spread": 3.1}, "400 °C": {"r²SCAN": -14.7, "PBEsol": -13.6, "RPBE": -12.1, "spread": 2.6}}}, "whole formula units": {"set mainly, in r²SCAN at 300 °C, by the": "Al interstitial", "activation energy, eV": {"r²SCAN": 1.88, "PBEsol": 1.74, "RPBE": 1.56, "spread": "0.32 eV, or 19% of their mean size"}, "r²SCAN prefactor, cm²/s": 0.08, "r²SCAN activation volume, in atoms' volumes": -0.26, "log10 of D, in cm²/s": {"100 °C": {"r²SCAN": -26.3, "PBEsol": -24.3, "RPBE": -21.4, "spread": 4.9}, "300 °C": {"r²SCAN": -17.6, "PBEsol": -16.6, "RPBE": -14.9, "spread": 2.7}, "400 °C": {"r²SCAN": -15.2, "PBEsol": -14.4, "RPBE": -12.8, "spread": 2.4}}}}}, "0.2 at.% more Cu": {"along a": {"each carrier's activation energy at its limiting saddle, eV": {"Al vacancy": {"r²SCAN": 1.76, "PBEsol": 1.72, "RPBE": 1.46}, "Cu vacancy": {"r²SCAN": 2.09, "PBEsol": 1.92, "RPBE": 1.65}, "Al antisite with a vacancy": {"r²SCAN": 2.98, "PBEsol": 2.84, "RPBE": 2.42}, "Cu antisite with a vacancy": {"r²SCAN": 2.27, "PBEsol": 2.31, "RPBE": 1.92}, "Al interstitial": {"r²SCAN": 2.39, "PBEsol": 2.26, "RPBE": 2.0}, "Cu interstitial": {"r²SCAN": 1.88, "PBEsol": 1.9, "RPBE": 1.62}}, "Al": {"set mainly, in r²SCAN at 300 °C, by the": "Al vacancy", "activation energy, eV": {"r²SCAN": 1.75, "PBEsol": 1.7, "RPBE": 1.44, "spread": "0.31 eV, or 19% of their mean size"}, "r²SCAN prefactor, cm²/s": 0.01, "r²SCAN activation volume, in atoms' volumes": 0.91, "log10 of D, in cm²/s": {"100 °C": {"r²SCAN": -25.6, "PBEsol": -25.0, "RPBE": -21.5, "spread": 4.1}, "300 °C": {"r²SCAN": -17.3, "PBEsol": -16.9, "RPBE": -14.7, "spread": 2.6}, "400 °C": {"r²SCAN": -15.0, "PBEsol": -14.7, "RPBE": -12.8, "spread": 2.2}}}, "Cu": {"set mainly, in r²SCAN at 300 °C, by the": "Cu vacancy", "activation energy, eV": {"r²SCAN": 2.06, "PBEsol": 1.87, "RPBE": 1.61, "spread": "0.45 eV, or 24% of their mean size"}, "r²SCAN prefactor, cm²/s": 1.0, "r²SCAN activation volume, in atoms' volumes": 0.72, "log10 of D, in cm²/s": {"100 °C": {"r²SCAN": -27.7, "PBEsol": -25.5, "RPBE": -22.0, "spread": 5.7}, "300 °C": {"r²SCAN": -18.0, "PBEsol": -16.6, "RPBE": -14.3, "spread": 3.7}, "400 °C": {"r²SCAN": -15.3, "PBEsol": -14.1, "RPBE": -12.2, "spread": 3.1}}}, "whole formula units": {"set mainly, in r²SCAN at 300 °C, by the": "Cu vacancy", "activation energy, eV": {"r²SCAN": 2.01, "PBEsol": 1.76, "RPBE": 1.49, "spread": "0.52 eV, or 30% of their mean size"}, "r²SCAN prefactor, cm²/s": 0.7, "r²SCAN activation volume, in atoms' volumes": 0.75, "log10 of D, in cm²/s": {"100 °C": {"r²SCAN": -27.4, "PBEsol": -25.3, "RPBE": -21.8, "spread": 5.6}, "300 °C": {"r²SCAN": -17.8, "PBEsol": -16.8, "RPBE": -14.5, "spread": 3.3}, "400 °C": {"r²SCAN": -15.2, "PBEsol": -14.5, "RPBE": -12.6, "spread": 2.6}}}}, "along b": {"each carrier's activation energy at its limiting saddle, eV": {"Al vacancy": {"r²SCAN": 1.54, "PBEsol": 1.51, "RPBE": 1.29}, "Cu vacancy": {"r²SCAN": 2.09, "PBEsol": 1.92, "RPBE": 1.65}, "Al antisite with a vacancy": {"r²SCAN": 2.96, "PBEsol": 2.75, "RPBE": 2.38}, "Cu antisite with a vacancy": {"r²SCAN": 1.94, "PBEsol": 1.92, "RPBE": 1.63}, "Al interstitial": {"r²SCAN": 2.05, "PBEsol": 2.0, "RPBE": 1.71}, "Cu interstitial": {"r²SCAN": 1.66, "PBEsol": 1.68, "RPBE": 1.43}}, "Al": {"set mainly, in r²SCAN at 300 °C, by the": "Al vacancy", "activation energy, eV": {"r²SCAN": 1.56, "PBEsol": 1.53, "RPBE": 1.35, "spread": "0.20 eV, or 14% of their mean size"}, "r²SCAN prefactor, cm²/s": 0.002, "r²SCAN activation volume, in atoms' volumes": 0.76, "log10 of D, in cm²/s": {"100 °C": {"r²SCAN": -23.7, "PBEsol": -23.3, "RPBE": -20.3, "spread": 3.4}, "300 °C": {"r²SCAN": -16.4, "PBEsol": -16.1, "RPBE": -14.1, "spread": 2.3}, "400 °C": {"r²SCAN": -14.3, "PBEsol": -14.1, "RPBE": -12.3, "spread": 2.0}}}, "Cu": {"set mainly, in r²SCAN at 300 °C, by the": "Cu interstitial", "activation energy, eV": {"r²SCAN": 1.71, "PBEsol": 1.8, "RPBE": 1.56, "spread": "0.24 eV, or 14% of their mean size"}, "r²SCAN prefactor, cm²/s": 0.007, "r²SCAN activation volume, in atoms' volumes": -0.04, "log10 of D, in cm²/s": {"100 °C": {"r²SCAN": -25.2, "PBEsol": -25.3, "RPBE": -21.9, "spread": 3.4}, "300 °C": {"r²SCAN": -17.2, "PBEsol": -17.0, "RPBE": -14.7, "spread": 2.5}, "400 °C": {"r²SCAN": -14.9, "PBEsol": -14.7, "RPBE": -12.7, "spread": 2.2}}}, "whole formula units": {"set mainly, in r²SCAN at 300 °C, by the": "Cu interstitial", "activation energy, eV": {"r²SCAN": 1.69, "PBEsol": 1.77, "RPBE": 1.52, "spread": "0.25 eV, or 15% of their mean size"}, "r²SCAN prefactor, cm²/s": 0.007, "r²SCAN activation volume, in atoms' volumes": 0.07, "log10 of D, in cm²/s": {"100 °C": {"r²SCAN": -24.9, "PBEsol": -25.0, "RPBE": -21.6, "spread": 3.4}, "300 °C": {"r²SCAN": -16.9, "PBEsol": -16.8, "RPBE": -14.5, "spread": 2.4}, "400 °C": {"r²SCAN": -14.7, "PBEsol": -14.5, "RPBE": -12.5, "spread": 2.2}}}}, "along c": {"each carrier's activation energy at its limiting saddle, eV": {"Al vacancy": {"r²SCAN": 1.76, "PBEsol": 1.72, "RPBE": 1.46}, "Cu vacancy": {"r²SCAN": 2.09, "PBEsol": 1.92, "RPBE": 1.65}, "Al antisite with a vacancy": {"r²SCAN": 2.98, "PBEsol": 2.84, "RPBE": 2.42}, "Cu antisite with a vacancy": {"r²SCAN": 2.27, "PBEsol": 2.31, "RPBE": 1.92}, "Al interstitial": {"r²SCAN": 2.39, "PBEsol": 2.26, "RPBE": 2.0}, "Cu interstitial": {"r²SCAN": 1.88, "PBEsol": 1.9, "RPBE": 1.62}}, "Al": {"set mainly, in r²SCAN at 300 °C, by the": "Al vacancy", "activation energy, eV": {"r²SCAN": 1.76, "PBEsol": 1.73, "RPBE": 1.47, "spread": "0.29 eV, or 17% of their mean size"}, "r²SCAN prefactor, cm²/s": 0.005, "r²SCAN activation volume, in atoms' volumes": 0.89, "log10 of D, in cm²/s": {"100 °C": {"r²SCAN": -26.1, "PBEsol": -25.4, "RPBE": -22.0, "spread": 4.1}, "300 °C": {"r²SCAN": -17.8, "PBEsol": -17.3, "RPBE": -15.1, "spread": 2.7}, "400 °C": {"r²SCAN": -15.5, "PBEsol": -15.0, "RPBE": -13.1, "spread": 2.4}}}, "Cu": {"set mainly, in r²SCAN at 300 °C, by the": "Cu vacancy", "shares in that control, as d ln D / d ln(the carrier's rate)": {"Cu vacancy": 0.66, "Cu interstitial": 0.34}, "activation energy, eV": {"r²SCAN": 2.01, "PBEsol": 1.87, "RPBE": 1.61, "spread": "0.40 eV, or 22% of their mean size"}, "r²SCAN prefactor, cm²/s": 0.2, "r²SCAN activation volume, in atoms' volumes": 0.53, "log10 of D, in cm²/s": {"100 °C": {"r²SCAN": -27.7, "PBEsol": -26.0, "RPBE": -22.4, "spread": 5.3}, "300 °C": {"r²SCAN": -18.3, "PBEsol": -17.0, "RPBE": -14.7, "spread": 3.6}, "400 °C": {"r²SCAN": -15.7, "PBEsol": -14.6, "RPBE": -12.7, "spread": 3.0}}}, "whole formula units": {"set mainly, in r²SCAN at 300 °C, by the": "Cu vacancy", "shares in that control, as d ln D / d ln(the carrier's rate)": {"Al vacancy": 0.21, "Cu vacancy": 0.52, "Cu interstitial": 0.26}, "activation energy, eV": {"r²SCAN": 1.96, "PBEsol": 1.78, "RPBE": 1.52, "spread": "0.44 eV, or 25% of their mean size"}, "r²SCAN prefactor, cm²/s": 0.1, "r²SCAN activation volume, in atoms' volumes": 0.6, "log10 of D, in cm²/s": {"100 °C": {"r²SCAN": -27.4, "PBEsol": -25.8, "RPBE": -22.3, "spread": 5.1}, "300 °C": {"r²SCAN": -18.2, "PBEsol": -17.2, "RPBE": -14.9, "spread": 3.3}, "400 °C": {"r²SCAN": -15.6, "PBEsol": -14.9, "RPBE": -12.9, "spread": 2.7}}}}}}, "for reference, copper, calculated alike": {"set mainly, in r²SCAN at 300 °C, by the": "Cu vacancy", "activation energy, eV": {"r²SCAN": 1.96, "PBEsol": 2.07, "RPBE": 1.68, "spread": "0.39 eV, or 20% of their mean size"}, "r²SCAN prefactor, cm²/s": 0.05, "r²SCAN activation volume, in atoms' volumes": 0.83, "log10 of D, in cm²/s": {"100 °C": {"r²SCAN": -27.8, "PBEsol": -29.3, "RPBE": -24.1, "spread": 5.2}, "300 °C": {"r²SCAN": -18.6, "PBEsol": -19.5, "RPBE": -16.1, "spread": 3.4}, "400 °C": {"r²SCAN": -16.0, "PBEsol": -16.8, "RPBE": -13.9, "spread": 2.9}}}, "doubts": ["Some of these results are doubtful; see the notes after them."], "notes_on_the_results": {"doubts": ["It leaves out the divacancy, which could be faster.", "For the Al antisite with a vacancy: The potential's search left paths untried or unsettled that might be lower.", "For the Cu antisite with a vacancy: The potential's search left paths untried or unsettled that might be lower."]}}